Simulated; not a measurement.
{"material": "CuAl", "structure_type": "space group C2/m", "space_group": "C2/m (12)", "method": "Plane-wave PAW DFT, on a perfect, fully ordered crystal. r²SCAN, PBEsol and RPBE each relaxed it at 0 K within its space group, and searched its primitive cell for a lower electronic or magnetic state. Each keeps its own lattice. The main method is r²SCAN, whose lattice and moments any further method takes, with no such search. Spin–orbit coupling is left out unless it's named. The values are thermal means at 295 K over the interpolated bands' Fermi surface, of both spins. ρλ is the resistivity times the mean free path if every state has the same path, and at equal specularity and reflection a lower one usually means that walls and grain boundaries cost less. Its mean is that of the mean conductivity. The ballistic conductance is per area of the named plane. Sheets are counted in the double-zone scheme where the space group sticks bands together. A separate HSE06 run did search for a lower state, and the doubts give its result. These values have no lab check of their own.", "conventional_cell_by_method": {"r²SCAN": {"a_A": 11.975, "b_A": 4.0657, "c_A": 6.8544, "beta_deg": 124.89}, "PBEsol": {"a_A": 11.955, "b_A": 4.0591, "c_A": 6.8333, "beta_deg": 124.85}, "RPBE": {"a_A": 12.2163, "b_A": 4.14, "c_A": 6.9902, "beta_deg": 124.96}}, "primitive_cell_in_r²SCAN": {"vectors_A": [[5.9875, -2.0328, 0.0], [5.9875, 2.0328, 0.0], [-3.9204, 0.0, 5.6226]], "fractional_sites": [["Al", 0.5, 0.5, 0.5], ["Al", 0.1558, 0.1558, 0.4616], ["Al", 0.8442, 0.8442, 0.5384], ["Al", 0.3775, 0.3775, 0.9955], ["Al", 0.6225, 0.6225, 0.0045], ["Cu", 0.0, 0.0, 0.0], ["Cu", 0.2579, 0.2579, 0.2402], ["Cu", 0.7421, 0.7421, 0.7598], ["Cu", 0.1088, 0.1088, 0.772], ["Cu", 0.8912, 0.8912, 0.228]]}, "by_method": {"r²SCAN": {"rho_lambda_1e-16_ohm_m2": {"xx, along a": 14.8, "yy, along b": 11.0, "zz": 12.0, "xz": 1.91, "mean": 12.2}, "ballistic_conductance_1e15_S_m2": {"(001)": 0.62, "(100)": 0.552, "(010)": 0.629, "(110)": 0.628, "(101)": 0.584, "(011)": 0.66, "(111)": 0.631, "mean over all planes": 0.612}, "area_of_both_spins_per_A2": 25.0, "mean_speed_1e5_m_s": 11.6, "states_per_eV_and_atom": 0.193}, "PBEsol": {"rho_lambda_1e-16_ohm_m2": {"xx, along a": 14.6, "yy, along b": 10.8, "zz": 11.9, "xz": 1.88, "mean": 12.0}, "ballistic_conductance_1e15_S_m2": {"(001)": 0.631, "(100)": 0.56, "(010)": 0.641, "(110)": 0.64, "(101)": 0.594, "(011)": 0.673, "(111)": 0.642, "mean over all planes": 0.623}, "area_of_both_spins_per_A2": 25.4, "mean_speed_1e5_m_s": 11.2, "states_per_eV_and_atom": 0.203}, "RPBE": {"rho_lambda_1e-16_ohm_m2": {"xx, along a": 14.8, "yy, along b": 10.9, "zz": 12.1, "xz": 1.81, "mean": 12.3}, "ballistic_conductance_1e15_S_m2": {"(001)": 0.616, "(100)": 0.553, "(010)": 0.629, "(110)": 0.629, "(101)": 0.583, "(011)": 0.661, "(111)": 0.631, "mean over all planes": 0.611}, "area_of_both_spins_per_A2": 24.9, "mean_speed_1e5_m_s": 11.1, "states_per_eV_and_atom": 0.218}, "r²SCAN with spin–orbit coupling": {"rho_lambda_1e-16_ohm_m2": {"xx, along a": 14.8, "yy, along b": 11.0, "zz": 12.0, "xz": 1.96, "mean": 12.3}, "ballistic_conductance_1e15_S_m2": {"(001)": 0.62, "(100)": 0.551, "(010)": 0.629, "(110)": 0.627, "(101)": 0.583, "(011)": 0.66, "(111)": 0.63, "mean over all planes": 0.612}, "area_of_both_spins_per_A2": 24.9, "mean_speed_1e5_m_s": 11.6, "states_per_eV_and_atom": 0.193}, "LAK": {"rho_lambda_1e-16_ohm_m2": {"xx, along a": 14.9, "yy, along b": 11.0, "zz": 12.2, "xz": 1.98, "mean": 12.3}, "ballistic_conductance_1e15_S_m2": {"(001)": 0.614, "(100)": 0.546, "(010)": 0.627, "(110)": 0.625, "(101)": 0.578, "(011)": 0.657, "(111)": 0.627, "mean over all planes": 0.608}, "area_of_both_spins_per_A2": 24.8, "mean_speed_1e5_m_s": 11.7, "states_per_eV_and_atom": 0.189}, "TASK": {"rho_lambda_1e-16_ohm_m2": {"xx, along a": 15.1, "yy, along b": 11.3, "zz": 12.1, "xz": 1.94, "mean": 12.5}, "ballistic_conductance_1e15_S_m2": {"(001)": 0.613, "(100)": 0.54, "(010)": 0.617, "(110)": 0.615, "(101)": 0.578, "(011)": 0.647, "(111)": 0.621, "mean over all planes": 0.601}, "area_of_both_spins_per_A2": 24.5, "mean_speed_1e5_m_s": 12.1, "states_per_eV_and_atom": 0.18}, "HSE06": {"rho_lambda_1e-16_ohm_m2": {"xx, along a": 14.9, "yy, along b": 10.8, "zz": 12.1, "xz": 1.93, "mean": 12.2}, "ballistic_conductance_1e15_S_m2": {"(001)": 0.619, "(100)": 0.551, "(010)": 0.636, "(110)": 0.634, "(101)": 0.583, "(011)": 0.665, "(111)": 0.634, "mean over all planes": 0.614}, "area_of_both_spins_per_A2": 25.0, "mean_speed_1e5_m_s": 13.5, "states_per_eV_and_atom": 0.166}}, "mean_rho_lambda": {"range_across_methods_as_percent_of_their_mean": 3.6, "over_copper's_in_the_same_functional": {"r²SCAN": 1.86, "PBEsol": 1.85, "RPBE": 1.77, "r²SCAN with spin–orbit coupling": 1.86, "LAK": 1.87, "TASK": 1.9, "HSE06": 1.86}}, "sheets_in_r²SCAN_at_0_K_with_at_least_1_percent_of_the_area": [{"copies": 1, "form": "open", "percent_of_the_area": 43.0, "mean_speed_1e5_m_s": 11.5}, {"copies": 1, "form": "open", "percent_of_the_area": 29.0, "mean_speed_1e5_m_s": 11.3}, {"copies": 1, "form": "closed, around holes", "percent_of_the_area": 18.0, "mean_speed_1e5_m_s": 11.6}, {"copies": 1, "form": "closed, around holes", "percent_of_the_area": 11.0, "mean_speed_1e5_m_s": 12.5}], "percent_of_the_projected_states_within_0.1_eV_of_the_Fermi_level_in_r²SCAN": {"Al s": 10, "Al p": 57, "Al d": 1, "Cu s": 5, "Cu p": 9, "Cu d": 18}, "notes_on_the_results": {"doubts": ["In HSE06 the program warned of a possible lower state, with a gap or unpaired spins, though true metals can get that warning too. A search of the primitive cell found none."]}, "run_times": ["r²SCAN relaxation of the crystal, with a search for lower electronic states, in the DFT code (10 atoms): 187 s on 32 vCPUs (AMD EPYC).", "PBEsol relaxation of the crystal, with a search for lower electronic states, in the DFT code (10 atoms): 119 s on 32 vCPUs (AMD EPYC).", "RPBE relaxation of the crystal, with a search for lower electronic states, in the DFT code (10 atoms): 127 s on 32 vCPUs (AMD EPYC).", "r²SCAN Fermi surface, in the DFT code (10 atoms): 64 s on 16 vCPUs (AMD EPYC).", "PBEsol Fermi surface, in the DFT code (10 atoms): 26 s on 16 vCPUs (AMD EPYC).", "RPBE Fermi surface, in the DFT code (10 atoms): 32 s on 16 vCPUs (AMD EPYC).", "r²SCAN with spin–orbit coupling Fermi surface, in the DFT code (10 atoms): 120 s on 16 vCPUs (AMD EPYC).", "LAK Fermi surface, in the DFT code (10 atoms): 35 s on 16 vCPUs (AMD EPYC).", "TASK Fermi surface, in the DFT code (10 atoms): 38 s on 16 vCPUs (AMD EPYC).", "HSE06 Fermi surface, in the DFT code (10 atoms): 117 s on 16 vCPUs (AMD EPYC).", "HSE06 Fermi surface after a search for lower electronic states, in the DFT code (10 atoms): 394 s on 16 vCPUs (AMD EPYC)."]}